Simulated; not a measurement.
{"material": "F-43m ZnS(110) on C2/c ZnSiO₃(100)", "family": "junctions of semiconductors and insulators", "design": {"substrate": "ZnSiO3", "film": "ZnS", "fit": 1}, "method": "One abrupt interface between two stoichiometric slabs in vacuum, at 0 K, with the film strained to the substrate. Indices are on the axes of each space group's standard setting. Each crystal was relaxed beforehand in r²SCAN+rVV10 in VASP. The learned potential PET-MAD ranked its faces and endings, and with D3 chose the arrangement, and but for magnetic metals and some other magnets set the film's thinning and inner displacements and each slab's far face, which DFT holds as they are. r²SCAN+rVV10 in our DFT code (PAW, 480 eV, dipole correction) relaxed up to 6 Å on each side of the interface, and the same atoms of each slab alone, for up to three pairs of endings. The values are those of the pair with the highest work of separation less the cost of its two cuts, which is the potential's less what the bare slabs gain in DFT. That pair's bare substrate is then looked up in a table, made once beforehand, of the slabs that this library's calculations relaxed for the same cut of that face. The lowest in the same cell and on the same k-mesh is taken, unless one on another mesh, or in a smaller cell that tiles this one, is clearly lower. Any with more paired anions is passed over. The table's slab is run as it stands, in this cell and on this k-mesh, and here it's 0.21 J/m² lower than the search's own. So the work of separation, the substrate's bare levels and the dipole are that slab's. The bare film is the search's own, and may not be its lowest. The field that carries the joined cell's band edges to the interface is still fitted with the search's own slab. Band edges are those of the unstrained bulk crystals in HSE06, plus any spin–orbit shift, lined up by the atoms' potentials in each slab's middle, and followed to the interface along any field there. The spin–orbit shifts of ZnSiO₃ and ZnS are from r²SCAN in VASP.", "check_against_measurements": {"summary": "The valence offsets were compared with published measurements on 103 pairs, whatever face was measured, and the conduction offsets on 40, many of them derived from measured gaps. They were 0.91 and 0.93 eV off (root mean square). Half of the valence offsets were within 0.38 eV, but 19 missed by over 1 eV, and the worst by 3.9 eV. Sorted afterwards, those with a face that is said to be made neutral by a partly filled plane, or with a warning of a field, did no better than predicting no change, and those with a gap of over 6 eV were about 1.2 eV off. The work and the dipole are unchecked. About a fifth of the library was added after this comparison: most of its magnets, ordered alloys and semimetals, every crystal of over 24 atoms, and those with Pr, Nd or a noble gas.", "properties": {"valence offset": {"bar": "missed, with a mean error in a change of 0.92 eV, against a bar of 0.35 and 1.76 for predicting no change", "least_change_taken_as_resolved": "0.95 eV"}, "conduction offset": {"bar": "missed, with a mean error in a change of 0.70 eV, against a bar of 0.35 and 1.42 for predicting no change", "least_change_taken_as_resolved": "0.95 eV"}}}, "known_limit": "Our DFT code often warns that a k-mesh, which is shifted off Γ, lacks the crystal's symmetry. For 107 bulk crystals with that warning, the HSE06 gaps were within 0.1 eV of VASP's. Its effect on the slabs is untested.", "warnings": ["Nothing tests how far the two crystals would react in time, or whether this interface could be grown. Other faces, endings or oxygen contents can give very different values."], "caution": "Some of these results are doubtful; see the notes after them.", "substrate": {"formula": "ZnSiO3", "space_group": "C2/c", "lattice_lengths_A": [9.714, 9.108, 5.284], "face": "(100)", "cells_in_the_ending": 1, "outer_planes_before_relaxing": "Zn₂, O₆ at 1.2 Å, Si₂ at 1.8 Å, Si₂ at 2.8 Å (the cut goes through a plane of Zn₄, and leaves it partly filled, with Zn₂)", "on_the_relaxed_bare_face": "each element's outermost atom lies at a depth of 0.0 Å for Zn, 0.3 Å for O and 1.0 Å for Si", "hse06_gap_eV": 5.55, "r2scan_rvv10_gap_without_spin_orbit_coupling_eV": 4.15, "spin_orbit_coupling_included": true, "bare_ionisation_energy_eV": 7.52, "bare_electron_affinity_eV": 1.97}, "film": {"formula": "ZnS", "space_group": "F-43m", "lattice_lengths_A": [5.37, 5.37, 5.37], "face": "(110)", "cells_in_the_ending": 1, "outer_planes_before_relaxing": "ZnS, ZnS at 1.9 Å", "on_the_relaxed_bare_face": "each element's outermost atom lies at a depth of 0.0 Å for S and 0.6 Å for Zn", "note": "The lattice lengths are the unstrained crystal's, and the bare levels the strained film's.", "hse06_gap_eV": 3.4, "r2scan_rvv10_gap_without_spin_orbit_coupling_eV": 2.7, "spin_orbit_coupling_included": true, "bare_ionisation_energy_eV": 6.79, "bare_electron_affinity_eV": 3.38}, "fit": "5 cells of ZnS(110) on 2 of ZnSiO₃(100), with [001] along [001], in 96.3 Å² and 260 atoms; the film is strained by −1.6% and −4.1% in the plane and +2.1% along its normal", "values": {"valence_offset_eV": 2.05, "conduction_offset_eV": -0.1, "work_of_separation_J_per_m2": 0.77, "shortest_distance_across_A": 1.96, "interface_dipole_eV": 1.32, "alignment": "between types I and II, as the two conduction edges are nearly level"}, "standard_errors": {}, "definitions": {"valence_offset_eV": "The film's valence edge less the substrate's.", "conduction_offset_eV": "The film's conduction edge less the substrate's.", "work_of_separation_J_per_m2": "The energy to part the interface into two relaxed slabs, with the film still strained.", "shortest_distance_across_A": "The shortest distance between an atom of the substrate and one of the film.", "interface_dipole_eV": "How far joining raises the film's levels against the substrate's, from where a common vacuum level puts them."}, "search": ["the learned potential PET-MAD, with D3's dispersion, relaxed 32 placings, and has a work of separation of 1.01 J/m² for this one, against its own bare slabs", "ZnSiO₃ ends, before relaxing and in one cell of its face, in Zn₂, O₆ at 1.2 Å, Si₂ at 1.8 Å, Si₂ at 2.8 Å (the cut goes through a plane of Zn₄, and leaves it partly filled, with Zn₂)", "ZnS ends, before relaxing and in one cell of its face, in ZnS, ZnS at 1.9 Å"], "other_endings": [], "bonding": "shortest distance across 1.96 Å (Zn–O, the film's atom first); contacts within 1.17 times their covalent radii and 0.7 Å of both atoms' shortest: Zn–O 5.2 per nm² at 1.96–2.06 Å, S–Zn 4.2 per nm² at 2.22–2.30 Å", "structure": {"cell_A": [[5.284, 0.0, 0.0], [0.0, 18.217, 0.0], [0.0, 0.0, 50.4]], "symbols": "Zn Zn O O O O O O Si Si Si Si O O O O O O Zn Zn Zn Zn O O O O O O Si Si Si Si O O O O O O Zn Zn Zn Zn O O O O O O Si Si Si Si O O O O O O Zn Zn Zn Zn O O O O O O Si Si Si Si O O O O O O Zn Zn Zn Zn O O O O O O Si Si Si Si O O O O O O Zn Zn Zn Zn O O O O O O Si Si Si Si O O O O O O Zn Zn Zn Zn O O O O O O Si Si Si Si O O O O O O Zn Zn Zn Zn O O O O O O Si Si Si Si O O O O O O Zn Zn Zn S Zn S Zn S Zn S Zn S Zn S Zn S Zn S Zn S Zn S Zn S Zn S Zn S Zn S Zn S Zn S Zn S Zn S Zn S Zn S Zn S Zn S Zn S Zn S Zn S Zn S Zn S Zn S Zn S Zn S Zn S Zn S Zn S Zn S Zn S Zn S Zn S Zn S Zn S Zn S Zn S Zn S Zn S Zn S Zn S Zn S Zn S Zn S Zn S Zn S", "substrate_atoms": 160, "positions_from_the_learned_potential_A": [[5.17, 0.92, 7.03], [0.04, 6.56, 7.36], [0.85, 2.44, 7.36], [3.46, 6.56, 7.32], [3.38, 0.82, 7.51], [0.7, 8.33, 7.56], [4.05, 4.09, 7.65], [1.33, 5.0, 7.61], [0.3, 3.71, 8.09], [2.95, 5.25, 8.06], [3.31, 0.79, 9.09], [0.71, 8.4, 9.2], [4.83, 0.36, 9.66], [2.2, 8.81, 9.67], [0.36, 3.78, 9.73], [2.96, 5.3, 9.7], [2.93, 2.17, 9.85], [0.28, 6.93, 9.76], [1.37, 5.46, 10.9], [4.0, 3.56, 10.86], [1.35, 2.39, 10.86], [3.98, 6.66, 10.83], [2.46, 6.9, 11.98], [5.1, 2.2, 11.98], [4.99, 5.33, 12.0], [2.35, 3.78, 12.0], [0.68, 8.85, 12.17], [3.32, 0.26, 12.17], [2.15, 8.33, 12.66], [4.79, 0.77, 12.66], [4.99, 5.33, 13.63], [2.35, 3.78, 13.63], [1.17, 4.81, 14.12], [3.81, 4.3, 14.12], [2.14, 8.34, 14.29], [4.78, 0.77, 14.29], [4.68, 6.76, 14.31], [2.04, 2.35, 14.31], [3.12, 0.95, 15.41], [0.48, 8.16, 15.41], [3.12, 6.95, 15.41], [0.48, 2.15, 15.41], [4.2, 2.35, 16.51], [1.56, 6.76, 16.51], [1.45, 0.77, 16.53], [4.09, 8.34, 16.53], [2.42, 4.3, 16.7], [5.07, 4.81, 16.7], [3.89, 3.78, 17.19], [1.25, 5.33, 17.19], [1.45, 0.77, 18.16], [4.09, 8.33, 18.16], [2.91, 0.26, 18.65], [0.27, 8.85, 18.65], [3.92, 3.78, 18.81], [1.21, 5.32, 18.83], [1.15, 2.21, 18.83], [3.74, 6.93, 18.86], [4.8, 5.52, 19.83], [2.22, 3.55, 19.94], [4.89, 2.39, 19.93], [2.17, 6.71, 19.96], [0.61, 6.83, 21.09], [3.29, 2.11, 20.88], [3.14, 5.14, 20.91], [0.63, 3.54, 21.25], [4.43, 9.06, 21.16], [1.75, 0.03, 21.55], [0.45, 8.29, 21.77], [3.16, 0.79, 21.77], [3.15, 5.45, 22.5], [0.57, 3.86, 22.82], [4.39, 4.56, 23.17], [1.81, 4.83, 23.22], [0.42, 8.43, 23.41], [3.28, 1.16, 23.34], [3.29, 6.99, 22.71], [0.49, 2.64, 23.93], [3.93, 8.07, 24.12], [3.8, 2.74, 24.22], [5.17, 10.02, 7.03], [0.04, 15.67, 7.36], [0.85, 11.55, 7.36], [3.46, 15.67, 7.32], [3.38, 9.93, 7.51], [0.7, 17.43, 7.56], [4.05, 13.2, 7.65], [1.33, 14.11, 7.61], [0.3, 12.82, 8.09], [2.95, 14.36, 8.06], [3.31, 9.9, 9.09], [0.71, 17.51, 9.2], [4.83, 9.47, 9.66], [2.2, 17.92, 9.67], [0.36, 12.88, 9.73], [2.96, 14.41, 9.7], [2.93, 11.28, 9.85], [0.28, 16.04, 9.76], [1.37, 14.57, 10.9], [4.0, 12.66, 10.86], [1.35, 11.49, 10.86], [3.98, 15.77, 10.83], [2.46, 16.01, 11.98], [5.1, 11.31, 11.98], [4.99, 14.43, 12.0], [2.35, 12.89, 12.0], [0.68, 17.96, 12.17], [3.32, 9.36, 12.17], [2.15, 17.44, 12.66], [4.79, 9.88, 12.66], [4.99, 14.44, 13.63], [2.35, 12.89, 13.63], [1.17, 13.92, 14.12], [3.81, 13.41, 14.12], [2.14, 17.45, 14.29], [4.78, 9.88, 14.29], [4.68, 15.87, 14.31], [2.04, 11.46, 14.31], [3.12, 10.05, 15.41], [0.48, 17.27, 15.41], [3.12, 16.06, 15.41], [0.48, 11.26, 15.41], [4.2, 11.46, 16.51], [1.56, 15.87, 16.51], [1.45, 9.88, 16.53], [4.09, 17.45, 16.53], [2.42, 13.41, 16.7], [5.07, 13.92, 16.7], [3.89, 12.89, 17.19], [1.25, 14.44, 17.19], [1.45, 9.88, 18.16], [4.09, 17.44, 18.16], [2.91, 9.36, 18.65], [0.27, 17.96, 18.65], [3.88, 12.89, 18.82], [1.23, 14.46, 18.83], [1.13, 11.3, 18.86], [3.76, 16.04, 18.9], [4.85, 14.65, 19.96], [2.2, 12.75, 19.93], [4.83, 11.5, 19.91], [2.2, 15.83, 20.01], [0.68, 15.92, 21.19], [3.26, 11.34, 21.03], [3.18, 14.36, 21.04], [0.51, 12.86, 21.07], [4.43, 18.03, 21.45], [1.74, 9.15, 21.23], [0.5, 17.3, 22.04], [3.12, 9.87, 21.66], [3.12, 14.52, 22.66], [0.51, 12.89, 22.69], [4.39, 13.59, 23.26], [1.83, 13.64, 23.2], [0.34, 17.2, 23.68], [3.13, 9.94, 23.3], [3.09, 16.04, 23.08], [0.38, 11.46, 23.47], [3.71, 17.51, 24.12], [3.87, 11.64, 24.18], [4.25, 0.27, 42.76], [0.08, 2.09, 43.37], [1.21, 16.67, 41.37], [2.6, 0.27, 41.23], [3.89, 0.27, 39.3], [5.28, 16.66, 39.36], [1.23, 2.08, 37.4], [2.61, 0.26, 37.4], [3.87, 0.26, 35.46], [5.25, 2.08, 35.46], [1.23, 16.66, 33.52], [2.61, 0.26, 33.52], [3.87, 0.26, 31.59], [5.25, 16.66, 31.59], [1.17, 16.66, 29.59], [2.6, 0.24, 29.69], [3.88, 0.21, 27.79], [5.28, 16.64, 27.58], [1.17, 16.6, 25.42], [2.57, 0.17, 25.93], [4.25, 3.92, 42.76], [0.08, 5.74, 43.37], [1.21, 2.09, 41.37], [2.6, 3.91, 41.23], [3.89, 3.91, 39.3], [5.28, 2.09, 39.36], [1.23, 5.73, 37.4], [2.61, 3.91, 37.4], [3.87, 3.91, 35.46], [5.25, 5.73, 35.46], [1.23, 2.08, 33.52], [2.61, 3.91, 33.52], [3.87, 3.91, 31.59], [5.25, 2.08, 31.59], [1.25, 2.08, 29.64], [2.62, 3.92, 29.66], [4.03, 3.86, 27.85], [0.03, 2.01, 27.65], [1.28, 2.06, 25.64], [2.76, 3.8, 25.93], [4.25, 7.56, 42.76], [0.08, 9.38, 43.37], [1.21, 5.74, 41.37], [2.6, 7.56, 41.23], [3.89, 7.55, 39.3], [5.28, 5.73, 39.36], [1.23, 9.37, 37.4], [2.61, 7.55, 37.4], [3.87, 7.55, 35.46], [5.25, 9.37, 35.46], [1.23, 5.73, 33.52], [2.61, 7.55, 33.52], [3.87, 7.55, 31.59], [5.25, 5.73, 31.59], [1.25, 5.76, 29.65], [2.64, 7.57, 29.65], [3.96, 7.68, 27.73], [0.04, 5.75, 27.65], [1.72, 5.79, 26.07], [2.59, 7.82, 25.87], [4.25, 11.2, 42.76], [0.08, 13.02, 43.37], [1.21, 9.38, 41.37], [2.6, 11.2, 41.23], [3.89, 11.2, 39.3], [5.28, 9.38, 39.36], [1.23, 13.01, 37.4], [2.61, 11.19, 37.4], [3.87, 11.19, 35.46], [5.25, 13.01, 35.46], [1.23, 9.37, 33.52], [2.61, 11.19, 33.52], [3.87, 11.19, 31.59], [5.25, 9.37, 31.59], [1.17, 9.36, 29.58], [2.56, 11.19, 29.7], [3.87, 11.03, 27.82], [0.09, 9.41, 27.58], [1.39, 9.87, 24.31], [2.5, 11.24, 25.89], [4.25, 14.85, 42.76], [0.08, 16.67, 43.37], [1.21, 13.02, 41.37], [2.6, 14.84, 41.23], [3.89, 14.84, 39.3], [5.28, 13.02, 39.36], [1.23, 16.66, 37.4], [2.61, 14.84, 37.4], [3.87, 14.84, 35.46], [5.25, 16.66, 35.46], [1.23, 13.01, 33.52], [2.61, 14.84, 33.52], [3.87, 14.84, 31.59], [5.25, 13.01, 31.59], [1.2, 13.02, 29.65], [2.56, 14.85, 29.7], [3.76, 14.97, 27.75], [5.06, 13.03, 27.82], [1.45, 13.16, 26.37], [2.62, 14.89, 25.8]], "relaxed_positions_A": [[5.17, 0.92, 7.03], [0.04, 6.56, 7.36], [0.85, 2.44, 7.36], [3.46, 6.56, 7.32], [3.38, 0.82, 7.51], [0.7, 8.33, 7.56], [4.05, 4.09, 7.65], [1.33, 5.0, 7.61], [0.3, 3.71, 8.09], [2.95, 5.25, 8.06], [3.31, 0.79, 9.09], [0.71, 8.4, 9.2], [4.83, 0.36, 9.66], [2.2, 8.81, 9.67], [0.36, 3.78, 9.73], [2.96, 5.3, 9.7], [2.93, 2.17, 9.85], [0.28, 6.93, 9.76], [1.37, 5.46, 10.9], [4.0, 3.56, 10.86], [1.35, 2.39, 10.86], [3.98, 6.66, 10.83], [2.46, 6.9, 11.98], [5.1, 2.2, 11.98], [4.99, 5.33, 12.0], [2.35, 3.78, 12.0], [0.68, 8.85, 12.17], [3.32, 0.26, 12.17], [2.15, 8.33, 12.66], [4.79, 0.77, 12.66], [4.99, 5.33, 13.63], [2.35, 3.78, 13.63], [1.17, 4.81, 14.12], [3.81, 4.3, 14.12], [2.14, 8.34, 14.29], [4.78, 0.77, 14.29], [4.68, 6.76, 14.31], [2.04, 2.35, 14.31], [3.12, 0.95, 15.41], [0.48, 8.16, 15.41], [3.12, 6.95, 15.41], [0.48, 2.15, 15.41], [4.2, 2.35, 16.51], [1.56, 6.76, 16.51], [1.45, 0.77, 16.53], [4.09, 8.34, 16.53], [2.42, 4.3, 16.7], [5.07, 4.81, 16.7], [3.89, 3.78, 17.19], [1.25, 5.33, 17.19], [1.45, 0.77, 18.16], [4.09, 8.33, 18.16], [2.91, 0.26, 18.65], [0.27, 8.85, 18.65], [3.92, 3.78, 18.81], [1.21, 5.32, 18.83], [1.15, 2.21, 18.83], [3.74, 6.92, 18.86], [4.8, 5.52, 19.85], [2.22, 3.55, 19.95], [4.89, 2.39, 19.93], [2.18, 6.71, 19.96], [0.61, 6.83, 21.08], [3.29, 2.1, 20.87], [3.14, 5.14, 20.91], [0.62, 3.54, 21.25], [4.42, 9.05, 21.16], [1.74, 0.03, 21.54], [0.45, 8.29, 21.77], [3.16, 0.78, 21.77], [3.15, 5.45, 22.51], [0.56, 3.86, 22.83], [4.38, 4.56, 23.17], [1.8, 4.84, 23.22], [0.41, 8.42, 23.41], [3.29, 1.15, 23.33], [3.29, 7.0, 22.7], [0.49, 2.64, 23.92], [3.91, 8.07, 24.11], [3.8, 2.73, 24.23], [5.17, 10.02, 7.03], [0.04, 15.67, 7.36], [0.85, 11.55, 7.36], [3.46, 15.67, 7.32], [3.38, 9.93, 7.51], [0.7, 17.43, 7.56], [4.05, 13.2, 7.65], [1.33, 14.11, 7.61], [0.3, 12.82, 8.09], [2.95, 14.36, 8.06], [3.31, 9.9, 9.09], [0.71, 17.51, 9.2], [4.83, 9.47, 9.66], [2.2, 17.92, 9.67], [0.36, 12.88, 9.73], [2.96, 14.41, 9.7], [2.93, 11.28, 9.85], [0.28, 16.04, 9.76], [1.37, 14.57, 10.9], [4.0, 12.66, 10.86], [1.35, 11.49, 10.86], [3.98, 15.77, 10.83], [2.46, 16.01, 11.98], [5.1, 11.31, 11.98], [4.99, 14.43, 12.0], [2.35, 12.89, 12.0], [0.68, 17.96, 12.17], [3.32, 9.36, 12.17], [2.15, 17.44, 12.66], [4.79, 9.88, 12.66], [4.99, 14.44, 13.63], [2.35, 12.89, 13.63], [1.17, 13.92, 14.12], [3.81, 13.41, 14.12], [2.14, 17.45, 14.29], [4.78, 9.88, 14.29], [4.68, 15.87, 14.31], [2.04, 11.46, 14.31], [3.12, 10.05, 15.41], [0.48, 17.27, 15.41], [3.12, 16.06, 15.41], [0.48, 11.26, 15.41], [4.2, 11.46, 16.51], [1.56, 15.87, 16.51], [1.45, 9.88, 16.53], [4.09, 17.45, 16.53], [2.42, 13.41, 16.7], [5.07, 13.92, 16.7], [3.89, 12.89, 17.19], [1.25, 14.44, 17.19], [1.45, 9.88, 18.16], [4.09, 17.44, 18.16], [2.91, 9.36, 18.65], [0.27, 17.96, 18.65], [3.88, 12.89, 18.81], [1.23, 14.46, 18.83], [1.14, 11.3, 18.85], [3.76, 16.04, 18.89], [4.86, 14.65, 19.96], [2.21, 12.74, 19.94], [4.84, 11.51, 19.92], [2.21, 15.83, 20.01], [0.68, 15.91, 21.19], [3.26, 11.34, 21.03], [3.18, 14.35, 21.03], [0.52, 12.86, 21.07], [4.42, 18.02, 21.44], [1.72, 9.16, 21.22], [0.49, 17.29, 22.03], [3.11, 9.87, 21.66], [3.13, 14.52, 22.66], [0.52, 12.89, 22.69], [4.42, 13.62, 23.25], [1.87, 13.61, 23.2], [0.34, 17.19, 23.68], [3.12, 9.94, 23.29], [3.08, 16.04, 23.07], [0.37, 11.45, 23.46], [3.7, 17.51, 24.12], [3.85, 11.65, 24.15], [4.25, 0.28, 42.79], [0.08, 2.1, 43.39], [1.21, 16.67, 41.39], [2.6, 0.28, 41.25], [3.88, 0.27, 39.33], [5.28, 16.67, 39.38], [1.23, 2.09, 37.42], [2.61, 0.27, 37.42], [3.87, 0.27, 35.48], [5.25, 2.09, 35.48], [1.23, 16.66, 33.55], [2.61, 0.27, 33.55], [3.87, 0.27, 31.61], [5.25, 16.66, 31.61], [1.17, 16.66, 29.61], [2.6, 0.25, 29.7], [3.87, 0.21, 27.81], [5.28, 16.65, 27.6], [1.15, 16.61, 25.44], [2.58, 0.18, 25.92], [4.25, 3.92, 42.79], [0.08, 5.74, 43.39], [1.21, 2.1, 41.39], [2.6, 3.92, 41.25], [3.88, 3.92, 39.33], [5.28, 2.09, 39.38], [1.23, 5.73, 37.42], [2.61, 3.91, 37.42], [3.87, 3.91, 35.48], [5.25, 5.73, 35.48], [1.23, 2.09, 33.55], [2.61, 3.91, 33.55], [3.87, 3.91, 31.61], [5.25, 2.09, 31.61], [1.24, 2.08, 29.66], [2.62, 3.92, 29.68], [4.02, 3.86, 27.86], [0.03, 2.01, 27.67], [1.27, 2.06, 25.66], [2.77, 3.8, 25.93], [4.25, 7.56, 42.79], [0.08, 9.39, 43.39], [1.21, 5.74, 41.39], [2.6, 7.56, 41.25], [3.88, 7.56, 39.33], [5.28, 5.74, 39.38], [1.23, 9.38, 37.42], [2.61, 7.55, 37.42], [3.87, 7.55, 35.48], [5.25, 9.38, 35.48], [1.23, 5.73, 33.55], [2.61, 7.55, 33.55], [3.87, 7.55, 31.61], [5.25, 5.73, 31.61], [1.24, 5.77, 29.67], [2.64, 7.57, 29.66], [3.96, 7.68, 27.75], [0.03, 5.75, 27.67], [1.7, 5.79, 26.06], [2.59, 7.81, 25.87], [4.25, 11.21, 42.79], [0.08, 13.03, 43.39], [1.21, 9.38, 41.39], [2.6, 11.21, 41.25], [3.88, 11.2, 39.33], [5.28, 9.38, 39.38], [1.23, 13.02, 37.42], [2.61, 11.2, 37.42], [3.87, 11.2, 35.48], [5.25, 13.02, 35.48], [1.23, 9.38, 33.55], [2.61, 11.2, 33.55], [3.87, 11.2, 31.61], [5.25, 9.38, 31.61], [1.17, 9.36, 29.61], [2.57, 11.19, 29.71], [3.88, 11.04, 27.84], [0.1, 9.41, 27.59], [1.38, 9.87, 24.32], [2.52, 11.23, 25.9], [4.25, 14.85, 42.79], [0.08, 16.67, 43.39], [1.21, 13.03, 41.39], [2.6, 14.85, 41.25], [3.88, 14.85, 39.33], [5.28, 13.02, 39.38], [1.23, 16.66, 37.42], [2.61, 14.84, 37.42], [3.87, 14.84, 35.48], [5.25, 16.66, 35.48], [1.23, 13.02, 33.55], [2.61, 14.84, 33.55], [3.87, 14.84, 31.61], [5.25, 13.02, 31.61], [1.2, 13.02, 29.68], [2.56, 14.85, 29.71], [3.76, 14.96, 27.76], [5.07, 13.04, 27.83], [1.44, 13.15, 26.36], [2.62, 14.9, 25.8]], "largest_force_eV_per_A": 0.042}, "notes_on_the_results": {"warnings": ["ZnSiO₃'s bare levels, and so the dipole, are those of its partly filled plane, and may be far from a real surface's. So may the line-up, where the crystals hardly bond.", "The joined cell has rearranged, moving an atom of Zn in ZnS by 1.6 Å, and another search could end elsewhere.", "Alone, the slab of ZnSiO₃ has rearranged, moving an atom of Zn by 2.8 Å. Its bare levels are that slab's, and the work is measured against it.", "The method joins the film to the table's slab again only where under 0.5 J/m² of work is left, so this joined cell is the search's own, and may not be the lowest. A lower one would have a higher work, and could have another line-up and dipole.", "The comparison with measurements had each search's own bare slabs and joined cell, so it doesn't test a work that is found this way."]}, "run_times": ["structure search with the learned potential PET-MAD and D3 (260 atoms): 1,039 s on 16 vCPUs (AMD EPYC).", "r²SCAN+rVV10 potentials and edges of a bulk crystal in our DFT code, 2 runs (2 to 20 atoms): 4 to 7 s each on 16 vCPUs (AMD EPYC).", "HSE06 band edges of a bulk crystal in our DFT code, 2 runs (2 to 20 atoms): 9 to 13 s each on 16 vCPUs (AMD EPYC, Intel Xeon).", "r²SCAN+rVV10 relaxation of a slab in our DFT code, 3 runs (100 to 260 atoms): 139 to 1,030 s each on 16 vCPUs (AMD EPYC).", "r²SCAN+rVV10 single point of a slab in our DFT code, 3 runs (100 to 260 atoms): 70 to 420 s each on 16 vCPUs (AMD EPYC).", "r²SCAN+rVV10 single point of the table's slab in our DFT code (160 atoms): 139 s on 16 vCPUs (Intel Xeon).", "HSE06 band edges of ZnSiO₃, at listed points and over the zone, in our DFT code (20 atoms): 12 s on 16 vCPUs (AMD EPYC).", "HSE06 band edges of ZnS, at listed points and over the zone, in our DFT code (2 atoms): 8 s on 16 vCPUs (AMD EPYC)."]}